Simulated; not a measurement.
{"material": "Pnma GeS(100) on P2₁/c Bi₂O₃(010)", "family": "junctions of semiconductors and insulators", "design": {"substrate": "Bi2O3", "film": "GeS", "fit": 1}, "method": "One abrupt interface between two stoichiometric slabs in vacuum, at 0 K, with the film strained to the substrate. Indices are on the axes of each space group's standard setting. Each crystal was relaxed beforehand in r²SCAN+rVV10 in VASP. The learned potential PET-MAD ranked its faces and endings, and with D3 chose the arrangement, and but for magnetic metals and some other magnets set the film's thinning and inner displacements and each slab's far face, which DFT holds as they are. r²SCAN+rVV10 in our DFT code (PAW, 480 eV, dipole correction) relaxed up to 6 Å on each side of the interface, and the same atoms of each slab alone, for up to three pairs of endings. The values are those of the pair with the highest work of separation less the cost of its two cuts, which is the potential's less what the bare slabs gain in DFT. Band edges are those of the unstrained bulk crystals in HSE06, plus any spin–orbit shift, lined up by the atoms' potentials in each slab's middle, and followed to the interface along any field there. The spin–orbit shifts of Bi₂O₃ are HSE06's own, on that build. They're how far the whole zone's edges move, against the mean potential, when the coupling is turned on. The spin–orbit shifts of GeS are from r²SCAN in VASP.", "check_against_measurements": {"summary": "The valence offsets were compared with published measurements on 103 pairs, whatever face was measured, and the conduction offsets on 40, many of them derived from measured gaps. They were 0.91 and 0.93 eV off (root mean square). Half of the valence offsets were within 0.38 eV, but 19 missed by over 1 eV, and the worst by 3.9 eV. Sorted afterwards, those with a face that is said to be made neutral by a partly filled plane, or with a warning of a field, did no better than predicting no change, and those with a gap of over 6 eV were about 1.2 eV off. The work and the dipole are unchecked. About a fifth of the library was added after this comparison: most of its magnets, ordered alloys and semimetals, every crystal of over 24 atoms, and those with Pr, Nd or a noble gas.", "properties": {"valence offset": {"bar": "missed, with a mean error in a change of 0.92 eV, against a bar of 0.35 and 1.76 for predicting no change", "least_change_taken_as_resolved": "0.95 eV"}, "conduction offset": {"bar": "missed, with a mean error in a change of 0.70 eV, against a bar of 0.35 and 1.42 for predicting no change", "least_change_taken_as_resolved": "0.95 eV"}}}, "warnings": ["Nothing tests how far the two crystals would react in time, or whether this interface could be grown. Other faces, endings or oxygen contents can give very different values."], "caution": "Some of these results are doubtful; see the notes after them.", "substrate": {"formula": "Bi2O3", "space_group": "P2_1/c", "lattice_lengths_A": [5.869, 8.058, 7.445], "face": "(010)", "cells_in_the_ending": 1, "outer_planes_before_relaxing": "BiO, BiO₂ at 1.3 Å, BiO₂ at 2.0 Å", "on_the_relaxed_bare_face": "each element's outermost atom lies at a depth of 0.0 Å for O and 0.1 Å for Bi", "hse06_gap_eV": 2.94, "r2scan_rvv10_gap_without_spin_orbit_coupling_eV": 2.6, "spin_orbit_coupling_included": true, "bare_ionisation_energy_eV": 5.73, "bare_electron_affinity_eV": 2.79}, "film": {"formula": "GeS", "space_group": "Pnma", "lattice_lengths_A": [10.519, 3.602, 4.409], "face": "(100)", "cells_in_the_ending": 1, "outer_planes_before_relaxing": "GeS, GeS at 2.5 Å", "on_the_relaxed_bare_face": "each element's outermost atom lies at a depth of 0.0 Å for Ge and 0.3 Å for S", "note": "The lattice lengths are the unstrained crystal's, and the bare levels the strained film's.", "hse06_gap_eV": 1.69, "r2scan_rvv10_gap_without_spin_orbit_coupling_eV": 1.3, "spin_orbit_coupling_included": true, "bare_ionisation_energy_eV": 5.17, "bare_electron_affinity_eV": 3.49}, "fit": "5 cells of GeS(100) on 2 of Bi₂O₃(010), with [01-1] along [100], in 80.6 Å² and 200 atoms; the film is strained by +3.1% and −1.5% in the plane and −0.3% along its normal", "values": {"valence_offset_eV": 1.96, "conduction_offset_eV": 0.71, "work_of_separation_J_per_m2": 0.41, "shortest_distance_across_A": 1.94, "interface_dipole_eV": 1.41, "alignment": "staggered (type II), with the lower conduction edge in Bi₂O₃ and the higher valence edge in GeS"}, "standard_errors": {}, "definitions": {"valence_offset_eV": "The film's valence edge less the substrate's.", "conduction_offset_eV": "The film's conduction edge less the substrate's.", "work_of_separation_J_per_m2": "The energy to part the interface into two relaxed slabs, with the film still strained.", "shortest_distance_across_A": "The shortest distance between an atom of the substrate and one of the film.", "interface_dipole_eV": "How far joining raises the film's levels against the substrate's, from where a common vacuum level puts them."}, "search": ["the learned potential PET-MAD, with D3's dispersion, relaxed 32 placings, and has a work of separation of 0.41 J/m² for this one", "Bi₂O₃ ends, before relaxing and in one cell of its face, in BiO, BiO₂ at 1.3 Å, BiO₂ at 2.0 Å", "GeS ends, before relaxing and in one cell of its face, in GeS, GeS at 2.5 Å"], "other_endings": [], "bonding": "shortest distance across 1.94 Å (Ge–O, the film's atom first); contacts within 1.17 times their covalent radii and 0.7 Å of both atoms' shortest: Ge–O 2.5 per nm² at 1.94–1.96 Å, Ge–Bi 1.2 per nm² at 3.04 Å", "structure": {"cell_A": [[5.869, 0.0, 0.0], [-0.127, 13.738, 0.0], [0.0, 0.0, 60.48]], "symbols": "O Bi O Bi O O Bi O Bi O O Bi O Bi O O Bi O Bi O O Bi O Bi O O Bi O Bi O O Bi O Bi O O Bi O Bi O O Bi O Bi O O Bi O Bi O O Bi O Bi O O Bi O Bi O O Bi O Bi O O Bi O Bi O O Bi O Bi O O Bi O Bi O O Bi O Bi O O Bi O Bi O O Bi O Bi O O Bi O Bi O Ge S S Ge Ge S S Ge Ge S S Ge Ge S S Ge Ge S S Ge Ge S S Ge Ge S S Ge Ge S S Ge Ge S S Ge Ge S S Ge Ge S S Ge Ge S S Ge Ge S S Ge Ge S S Ge Ge S S Ge Ge S S Ge Ge S S Ge Ge S S Ge Ge S S Ge Ge S S Ge Ge S S Ge Ge S S Ge Ge S S Ge Ge S S Ge Ge S S Ge", "substrate_atoms": 100, "positions_from_the_learned_potential_A": [[0.53, 4.81, 7.51], [2.36, 5.8, 7.57], [3.38, 4.24, 8.57], [3.43, 1.82, 8.7], [1.5, 0.03, 8.85], [1.58, 6.76, 9.32], [5.34, 4.85, 9.34], [5.31, 2.51, 9.46], [0.52, 0.86, 10.52], [2.51, 2.02, 10.58], [3.86, 5.47, 11.53], [1.96, 4.39, 11.62], [0.96, 6.01, 12.73], [3.81, 1.53, 12.74], [0.05, 3.36, 12.85], [2.82, 3.51, 13.37], [4.93, 5.33, 13.48], [1.91, 0.86, 13.5], [0.92, 2.51, 14.62], [4.84, 1.42, 14.73], [0.41, 4.86, 15.52], [2.35, 5.94, 15.63], [3.35, 4.29, 16.75], [3.49, 1.9, 16.77], [1.38, 0.08, 16.88], [1.49, 6.79, 17.4], [5.25, 4.97, 17.51], [5.39, 2.58, 17.52], [0.52, 0.93, 18.65], [2.47, 2.01, 18.76], [3.9, 5.45, 19.55], [1.96, 4.36, 19.66], [0.96, 6.01, 20.78], [3.81, 1.53, 20.8], [0.05, 3.36, 20.91], [2.82, 3.51, 21.43], [4.92, 5.33, 21.49], [1.9, 0.84, 21.55], [0.9, 2.48, 22.65], [4.81, 1.44, 22.82], [0.47, 4.78, 23.69], [2.41, 5.94, 23.69], [3.44, 4.33, 24.81], [3.41, 2.0, 24.91], [1.34, 0.04, 24.97], [1.49, 6.83, 25.4], [5.36, 4.99, 25.55], [5.36, 2.6, 25.65], [0.31, 0.89, 26.69], [2.39, 1.96, 26.88], [3.4, 11.68, 7.51], [5.23, 12.67, 7.57], [0.39, 11.11, 8.57], [0.43, 8.69, 8.7], [4.37, 6.9, 8.85], [4.45, 13.62, 9.32], [2.34, 11.72, 9.34], [2.31, 9.38, 9.46], [3.39, 7.73, 10.52], [5.38, 8.89, 10.58], [0.86, 12.34, 11.53], [4.83, 11.26, 11.62], [3.83, 12.88, 12.73], [0.82, 8.4, 12.74], [2.92, 10.22, 12.85], [5.69, 10.38, 13.37], [1.93, 12.2, 13.48], [4.78, 7.73, 13.5], [3.79, 9.38, 14.62], [1.84, 8.29, 14.73], [3.28, 11.73, 15.52], [5.22, 12.81, 15.63], [0.35, 11.16, 16.75], [0.49, 8.77, 16.77], [4.26, 6.95, 16.88], [4.36, 13.66, 17.4], [2.25, 11.84, 17.51], [2.4, 9.44, 17.52], [3.39, 7.8, 18.65], [5.34, 8.88, 18.76], [0.9, 12.32, 19.55], [4.83, 11.23, 19.66], [3.83, 12.88, 20.78], [0.82, 8.4, 20.8], [2.92, 10.22, 20.91], [5.69, 10.38, 21.43], [1.92, 12.21, 21.5], [4.78, 7.72, 21.56], [3.8, 9.38, 22.64], [1.83, 8.32, 22.82], [3.33, 11.7, 23.72], [5.26, 12.84, 23.7], [0.5, 11.16, 24.71], [0.5, 8.86, 24.77], [4.32, 6.92, 24.83], [4.3, 13.69, 25.42], [2.34, 11.89, 25.59], [2.4, 9.46, 25.62], [3.36, 7.83, 26.56], [5.22, 9.06, 26.77], [4.73, 2.1, 52.97], [2.32, 2.45, 52.66], [5.24, 2.45, 50.64], [5.28, 4.84, 50.34], [3.77, 1.41, 47.64], [3.81, 3.8, 47.34], [0.88, 3.79, 45.29], [4.33, 4.15, 44.99], [4.62, 2.05, 42.4], [2.2, 2.41, 42.1], [5.14, 2.4, 40.05], [5.18, 4.79, 39.75], [3.77, 1.41, 37.16], [3.81, 3.8, 36.85], [0.88, 3.79, 34.8], [4.33, 4.15, 34.5], [4.56, 2.04, 31.68], [2.21, 2.42, 31.71], [4.69, 2.42, 29.25], [5.05, 4.83, 29.19], [1.11, 13.09, 52.97], [4.57, 13.44, 52.66], [1.62, 13.44, 50.64], [1.79, 2.09, 50.34], [0.15, 12.4, 47.64], [0.31, 1.05, 47.34], [3.25, 1.05, 45.29], [0.84, 1.41, 44.99], [0.99, 13.04, 42.4], [4.45, 13.4, 42.1], [1.52, 13.39, 40.05], [1.69, 2.04, 39.75], [0.15, 12.4, 37.16], [0.31, 1.05, 36.85], [3.25, 1.05, 34.8], [0.84, 1.41, 34.5], [1.14, 13.05, 31.64], [4.57, 13.34, 31.34], [1.84, 13.53, 29.24], [2.31, 2.3, 28.77], [3.48, 10.34, 52.97], [1.07, 10.7, 52.66], [3.99, 10.69, 50.64], [4.03, 13.08, 50.34], [2.52, 9.66, 47.64], [2.56, 12.04, 47.34], [5.5, 12.04, 45.29], [3.08, 12.4, 44.99], [3.37, 10.29, 42.4], [0.95, 10.65, 42.1], [3.89, 10.64, 40.05], [3.93, 13.03, 39.75], [2.52, 9.66, 37.16], [2.56, 12.04, 36.85], [5.5, 12.04, 34.8], [3.08, 12.4, 34.5], [3.35, 10.42, 31.74], [1.08, 10.74, 31.43], [3.75, 10.54, 29.23], [4.09, 12.91, 29.05], [-0.02, 7.6, 52.97], [3.44, 7.95, 52.66], [0.49, 7.94, 50.64], [0.54, 10.33, 50.34], [4.89, 6.91, 47.64], [4.93, 9.3, 47.34], [2.0, 9.29, 45.29], [5.45, 9.65, 44.99], [5.74, 7.54, 42.4], [3.32, 7.9, 42.1], [0.4, 7.9, 40.05], [0.44, 10.29, 39.75], [4.89, 6.91, 37.16], [4.93, 9.3, 36.85], [2.0, 9.29, 34.8], [5.45, 9.65, 34.5], [5.61, 7.53, 31.84], [3.19, 7.96, 31.73], [0.2, 7.81, 29.49], [0.04, 9.98, 28.28], [2.36, 4.85, 52.97], [5.82, 5.2, 52.66], [2.87, 5.19, 50.64], [2.91, 7.58, 50.34], [1.4, 4.16, 47.64], [1.44, 6.55, 47.34], [4.38, 6.54, 45.29], [1.96, 6.9, 44.99], [2.24, 4.79, 42.4], [5.7, 5.16, 42.1], [2.77, 5.15, 40.05], [2.81, 7.54, 39.75], [1.4, 4.16, 37.16], [1.44, 6.55, 36.85], [4.38, 6.54, 34.8], [1.96, 6.9, 34.5], [2.19, 4.72, 31.9], [5.59, 5.09, 31.51], [2.68, 5.25, 29.5], [2.6, 7.63, 29.51]], "relaxed_positions_A": [[0.53, 4.81, 7.51], [2.36, 5.8, 7.57], [3.38, 4.24, 8.57], [3.43, 1.82, 8.7], [1.5, 0.03, 8.85], [1.58, 6.76, 9.32], [5.34, 4.85, 9.34], [5.31, 2.51, 9.46], [0.52, 0.86, 10.52], [2.51, 2.02, 10.58], [3.86, 5.47, 11.53], [1.96, 4.39, 11.62], [0.96, 6.01, 12.73], [3.81, 1.53, 12.74], [0.05, 3.36, 12.85], [2.82, 3.51, 13.37], [4.93, 5.33, 13.48], [1.91, 0.86, 13.5], [0.92, 2.51, 14.62], [4.84, 1.42, 14.73], [0.41, 4.86, 15.52], [2.35, 5.94, 15.63], [3.35, 4.29, 16.75], [3.49, 1.9, 16.77], [1.38, 0.08, 16.88], [1.49, 6.79, 17.4], [5.25, 4.97, 17.51], [5.39, 2.58, 17.52], [0.52, 0.93, 18.65], [2.47, 2.01, 18.76], [3.9, 5.45, 19.55], [1.96, 4.36, 19.66], [0.96, 6.01, 20.78], [3.81, 1.53, 20.8], [0.05, 3.36, 20.91], [2.82, 3.51, 21.43], [4.93, 5.32, 21.52], [1.9, 0.84, 21.51], [0.88, 2.46, 22.67], [4.81, 1.43, 22.77], [0.45, 4.76, 23.64], [2.41, 5.91, 23.68], [3.42, 4.32, 24.81], [3.39, 1.97, 24.9], [1.31, 0.01, 24.98], [1.48, 6.8, 25.37], [5.36, 4.97, 25.53], [5.35, 2.57, 25.57], [0.29, 0.91, 26.7], [2.38, 1.97, 26.81], [3.4, 11.68, 7.51], [5.23, 12.67, 7.57], [0.39, 11.11, 8.57], [0.43, 8.69, 8.7], [4.37, 6.9, 8.85], [4.45, 13.62, 9.32], [2.34, 11.72, 9.34], [2.31, 9.38, 9.46], [3.39, 7.73, 10.52], [5.38, 8.89, 10.58], [0.86, 12.34, 11.53], [4.83, 11.26, 11.62], [3.83, 12.88, 12.73], [0.82, 8.4, 12.74], [2.92, 10.22, 12.85], [5.69, 10.38, 13.37], [1.93, 12.2, 13.48], [4.78, 7.73, 13.5], [3.79, 9.38, 14.62], [1.84, 8.29, 14.73], [3.28, 11.73, 15.52], [5.22, 12.81, 15.63], [0.35, 11.16, 16.75], [0.49, 8.77, 16.77], [4.26, 6.95, 16.88], [4.36, 13.66, 17.4], [2.25, 11.84, 17.51], [2.4, 9.44, 17.52], [3.39, 7.8, 18.65], [5.34, 8.88, 18.76], [0.9, 12.32, 19.55], [4.83, 11.23, 19.66], [3.83, 12.88, 20.78], [0.82, 8.4, 20.8], [2.92, 10.22, 20.91], [5.69, 10.38, 21.43], [1.93, 12.21, 21.52], [4.77, 7.73, 21.52], [3.79, 9.35, 22.66], [1.84, 8.32, 22.77], [3.3, 11.68, 23.71], [5.25, 12.81, 23.72], [0.47, 11.15, 24.74], [0.49, 8.83, 24.79], [4.31, 6.9, 24.77], [4.27, 13.67, 25.4], [2.32, 11.87, 25.61], [2.4, 9.41, 25.6], [3.38, 7.8, 26.57], [5.23, 9.03, 26.71], [4.69, 2.2, 52.82], [2.28, 2.55, 52.51], [5.2, 2.55, 50.5], [5.24, 4.94, 50.19], [3.73, 1.51, 47.5], [3.77, 3.9, 47.19], [0.84, 3.89, 45.14], [4.29, 4.25, 44.84], [4.58, 2.15, 42.25], [2.16, 2.51, 41.95], [5.1, 2.5, 39.9], [5.14, 4.89, 39.6], [3.73, 1.51, 37.01], [3.77, 3.9, 36.71], [0.84, 3.89, 34.65], [4.29, 4.25, 34.35], [4.52, 2.1, 31.63], [2.15, 2.45, 31.61], [4.66, 2.48, 29.16], [4.93, 4.89, 29.11], [1.07, 13.19, 52.82], [4.53, 13.54, 52.51], [1.58, 13.54, 50.5], [1.75, 2.19, 50.19], [0.11, 12.5, 47.5], [0.27, 1.15, 47.19], [3.21, 1.15, 45.14], [0.8, 1.5, 44.84], [0.95, 13.14, 42.25], [4.41, 13.5, 41.95], [1.48, 13.49, 39.9], [1.65, 2.14, 39.6], [0.11, 12.5, 37.01], [0.27, 1.15, 36.71], [3.21, 1.15, 34.65], [0.8, 1.5, 34.35], [1.12, 13.1, 31.58], [4.57, 13.41, 31.28], [1.85, 13.58, 29.15], [2.27, 2.32, 28.74], [3.44, 10.44, 52.82], [1.03, 10.8, 52.51], [3.95, 10.79, 50.5], [3.99, 13.18, 50.19], [2.48, 9.76, 47.5], [2.52, 12.14, 47.19], [5.46, 12.14, 45.14], [3.04, 12.5, 44.84], [3.33, 10.39, 42.25], [0.91, 10.75, 41.95], [3.85, 10.74, 39.9], [3.89, 13.13, 39.6], [2.48, 9.76, 37.01], [2.52, 12.14, 36.71], [5.46, 12.14, 34.65], [3.04, 12.5, 34.35], [3.31, 10.46, 31.63], [1.04, 10.8, 31.29], [3.76, 10.61, 29.11], [4.12, 12.97, 29.0], [-0.06, 7.7, 52.82], [3.4, 8.05, 52.51], [0.45, 8.04, 50.5], [0.5, 10.43, 50.19], [4.85, 7.01, 47.5], [4.89, 9.39, 47.19], [1.96, 9.39, 45.14], [5.41, 9.75, 44.84], [5.7, 7.64, 42.25], [3.28, 8.0, 41.95], [0.36, 7.99, 39.9], [0.4, 10.38, 39.6], [4.85, 7.01, 37.01], [4.89, 9.39, 36.71], [1.96, 9.39, 34.65], [5.41, 9.75, 34.35], [5.5, 7.56, 31.83], [3.1, 8.01, 31.66], [0.1, 7.87, 29.45], [0.04, 9.99, 28.25], [2.32, 4.95, 52.82], [5.78, 5.3, 52.51], [2.83, 5.29, 50.5], [2.87, 7.68, 50.19], [1.36, 4.26, 47.5], [1.4, 6.65, 47.19], [4.34, 6.64, 45.14], [1.92, 7.0, 44.84], [2.2, 4.89, 42.25], [5.66, 5.26, 41.95], [2.73, 5.25, 39.9], [2.77, 7.64, 39.6], [1.36, 4.26, 37.01], [1.4, 6.65, 36.71], [4.34, 6.64, 34.65], [1.92, 7.0, 34.35], [2.11, 4.76, 31.84], [5.51, 5.14, 31.42], [2.58, 5.32, 29.41], [2.46, 7.69, 29.46]], "largest_force_eV_per_A": 0.053}, "notes_on_the_results": {"warnings": ["The comparison with measurements had no search of the whole zone, and took every spin–orbit shift from r²SCAN, so it doesn't test how the edges of Bi₂O₃ are found here."]}, "run_times": ["structure search with the learned potential PET-MAD and D3 (200 atoms): 454 s on 16 vCPUs (AMD EPYC).", "r²SCAN+rVV10 potentials and edges of a bulk crystal in our DFT code, 2 runs (8 to 20 atoms): 6 to 8 s each on 16 vCPUs (AMD EPYC, Intel Xeon).", "HSE06 band edges of a bulk crystal in our DFT code (20 atoms): 19 s on 60 vCPUs (Intel Xeon).", "HSE06 band edges of a bulk crystal in our DFT code (8 atoms): 6 s on 16 vCPUs (AMD EPYC).", "r²SCAN+rVV10 relaxation of a slab in our DFT code, 3 runs (100 to 200 atoms): 92 to 1,505 s each on 16 vCPUs (AMD EPYC, Intel Xeon).", "r²SCAN+rVV10 single point of a slab in our DFT code, 3 runs (100 to 200 atoms): 53 to 327 s each on 16 vCPUs (AMD EPYC, Intel Xeon).", "HSE06 band edges of Bi₂O₃, at listed points and over the zone, in our DFT code (20 atoms): 18 s on 16 vCPUs (AMD EPYC).", "HSE06 band edges of Bi₂O₃ over the zone, without and with spin–orbit coupling, each started from r²SCAN, in our DFT code (20 atoms): 169 s on 16 vCPUs (Intel Xeon).", "HSE06 band edges of GeS, at listed points and over the zone, in our DFT code (8 atoms): 12 s on 16 vCPUs (AMD EPYC)."]}